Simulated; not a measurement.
{"series": "Adsorption of OHx on fluorinated hexagonal La₂O₃(0001), with 15.0 F per nm²", "what_changes": "the number of H", "about": "These values are gathered from the members' own records, and the series may have further members that aren't given here. A pair of members is compared in the methods that have both. The methods disagree on it if two put it in opposite orders, each by more than any stated margin, and it's otherwise too close to tell if one is within that margin. Signs are counted likewise. A percentage is null where the mean size is within the margin. Agreement between methods doesn't show that they're right.", "quantities": [{"quantity": "adsorption energy, in eV", "methods_and_checks": ["Plane-wave PAW DFT, with one adsorbate in a periodic slab's cell. A learned potential proposed the poses, r²SCAN+rVV10 relaxed the best, and the other functionals took its lowest structure, which they relaxed again on metals and left as it was elsewhere, so another form may be lower in them. Each value is for the lowest structure found in which the adsorbate stays whole, counted from the clean slab and the free adsorbate, and is negative for binding. A member that reacted in every start, or in effect in its lowest structure, is missing. Reactions weren't searched for and no barrier was calculated, so a member with no remark on a lower product may be only metastable too. Members can also differ in their cell, as each one's coverage shows, and unlike surfaces in their slab's thickness and in how fully they're ended."], "members": [{"member": "O", "note": "0.8 per nm²; O bonded to the surface's La at 2.49 Å, with 4 La–F bonds of the slab opened, reaching below the outermost atoms; counted from another form of the clean slab, 0.53 eV below its first in r²SCAN+rVV10; counted from a metastable form of the clean slab; its class is unchecked against measurements; its own record has a doubt", "r²SCAN+rVV10": -2.85, "rev-vdW-DF2": -3.16, "RPBE-D3": -2.74, "HSE06-D3": -2.65, "ωB97M-V": -2.82}, {"member": "OH", "note": "0.8 per nm²; O bonded to the surface's La at 2.49 Å, with 1 La–F bond of the slab opened; counted from a metastable form of the clean slab; its class is unchecked against measurements", "r²SCAN+rVV10": -1.64, "rev-vdW-DF2": -1.7, "RPBE-D3": -1.47, "HSE06-D3": -1.33, "ωB97M-V": -1.51}, {"member": "H2O", "note": "0.8 per nm²; O bonded to the surface's La at 2.60 Å, hydrogen-bonded, with 1 La–F bond of the slab opened; counted from a metastable form of the clean slab; its class is unchecked against measurements", "r²SCAN+rVV10": -0.83, "rev-vdW-DF2": -0.7, "RPBE-D3": -0.63, "HSE06-D3": -0.76, "ωB97M-V": -0.79}], "agreement": {"margin": 0.05, "all methods": {"on_each_member's_sign": {"agree": 3, "disagree": 0}, "on_each_pair's_order": {"agree": 3, "disagree": 0}}, "rev-vdW-DF2 against r²SCAN+rVV10": {"on_each_member's_sign": {"agree": 3, "disagree": 0}, "on_each_pair's_order": {"agree": 3, "disagree": 0}, "mean_difference": -0.08, "mean_absolute_difference_as_percent_of_the_mean_size": 9.4, "mean_absolute_difference_in_changes_between_members_as_percent_of_their_mean_size": 21.8}, "RPBE-D3 against r²SCAN+rVV10": {"on_each_member's_sign": {"agree": 3, "disagree": 0}, "on_each_pair's_order": {"agree": 3, "disagree": 0}, "mean_difference": 0.16, "mean_absolute_difference_as_percent_of_the_mean_size": 9.0, "mean_absolute_difference_in_changes_between_members_as_percent_of_their_mean_size": 4.5}, "HSE06-D3 against r²SCAN+rVV10": {"on_each_member's_sign": {"agree": 3, "disagree": 0}, "on_each_pair's_order": {"agree": 3, "disagree": 0}, "mean_difference": 0.193, "mean_absolute_difference_as_percent_of_the_mean_size": 10.9, "mean_absolute_difference_in_changes_between_members_as_percent_of_their_mean_size": 11.9}, "ωB97M-V against r²SCAN+rVV10": {"on_each_member's_sign": {"agree": 3, "disagree": 0}, "on_each_pair's_order": {"agree": 3, "disagree": 0}, "mean_difference": 0.0667, "mean_absolute_difference_as_percent_of_the_mean_size": 3.8, "mean_absolute_difference_in_changes_between_members_as_percent_of_their_mean_size": 5.0}}}]}